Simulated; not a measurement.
{"formula": "Ca4Pd4Ga3", "space_group": "C2/c", "property": "Bader charges", "method": {"name": "r²SCAN, with Bader's analysis of the density", "program": "our DFT code", "known_error": "In our tests on over 100 crystals, our DFT code's and VASP's mean charges of an element differed by 0.01 e in the median, and by about 0.3 e at most, in perchlorates, where our DFT code's match a calculation with all the electrons."}, "notes": ["Sites are numbered by element in the order of the structure's list, and are given only where an element's atoms differ by 0.05 e or more.", "A Bader charge is not an oxidation state: in a salt it's usually smaller, and in an alloy it also counts how the atoms share the space.", "Our own script averages the atoms' charges, and gives any maximum of the density on a bond between two like atoms of a non-metal or metalloid to those atoms.", "Electrons between the atoms, as in an electride, count as an atom's unless the density has a maximum there."], "values": {"mean_charges_e": {"Ca": 1.37, "Pd": -1.2, "Ga": -0.23}, "charges_of_unlike_sites_e": {"Pd1": -1.28, "Pd2": -1.11, "Ga1": -0.3, "Ga2": -0.2}, "mean_basin_volumes_Å3": {"Ca": 14.3, "Pd": 27.1, "Ga": 21.4}}, "structure": {"cell": {"a": 21.318, "b": 5.759, "c": 7.913, "beta": 108.66}, "sites": [["Ca", "8f", 0.0682, 0.1422, 0.1667], ["Ca", "8f", 0.1722, 0.382, 0.9013], ["Pd", "8f", 0.0624, 0.3621, 0.5219], ["Pd", "8f", 0.2219, 0.1426, 0.3091], ["Ga", "4e", 0, 0.6241, 0.25], ["Ga", "8f", 0.1715, 0.1288, 0.5562]], "relaxed_in": "r²SCAN", "starting_structure": "a guess, made by putting other elements into another crystal's structure, and relaxing or resizing it with learned potentials"}, "ground_state": {"method": "r²SCAN", "program": "our DFT code", "energy_above_hull_meV_per_atom": 0, "magnetic_order": "none"}, "run_times": {"this_property": ["Our DFT code, r²SCAN single point with Bader charges (22 atoms, 200 k-points): 20 s on 16 vCPUs (AMD EPYC)."]}}